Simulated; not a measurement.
{"material": "I-42d AgInSe₂(103) on I-42d MgGeAs₂(100)", "family": "junctions of semiconductors and insulators", "design": {"substrate": "MgGeAs2", "film": "AgInSe2", "fit": 1}, "method": "One abrupt interface between two stoichiometric slabs in vacuum, at 0 K, with the film strained to the substrate. Indices are on the axes of each space group's standard setting. Each crystal was relaxed beforehand in r²SCAN+rVV10 in VASP. The learned potential PET-MAD ranked its faces and endings, and with D3 chose the arrangement, and but for magnetic metals and some other magnets set the film's thinning and inner displacements and each slab's far face, which DFT holds as they are. r²SCAN+rVV10 in our DFT code (PAW, 480 eV, dipole correction) relaxed up to 6 Å on each side of the interface, and the same atoms of each slab alone, for up to three pairs of endings. The values are those of the pair with the highest work of separation less the cost of its two cuts, which is the potential's less what the bare slabs gain in DFT. Band edges are those of the unstrained bulk crystals in HSE06, plus any spin–orbit shift from r²SCAN in VASP, lined up by the atoms' potentials in each slab's middle, and followed to the interface along any field there.", "check_against_measurements": {"summary": "The valence offsets were compared with published measurements on 103 pairs, whatever face was measured, and the conduction offsets on 40, many of them derived from measured gaps. They were 0.91 and 0.93 eV off (root mean square). Half of the valence offsets were within 0.38 eV, but 19 missed by over 1 eV, and the worst by 3.9 eV. Sorted afterwards, those with a face that is said to be made neutral by a partly filled plane, or with a warning of a field, did no better than predicting no change, and those with a gap of over 6 eV were about 1.2 eV off. The work and the dipole are unchecked. About a fifth of the library was added after this comparison: most of its magnets, ordered alloys and semimetals, every crystal of over 24 atoms, and those with Pr, Nd or a noble gas.", "properties": {"valence offset": {"bar": "missed, with a mean error in a change of 0.92 eV, against a bar of 0.35 and 1.76 for predicting no change", "least_change_taken_as_resolved": "0.95 eV"}, "conduction offset": {"bar": "missed, with a mean error in a change of 0.70 eV, against a bar of 0.35 and 1.42 for predicting no change", "least_change_taken_as_resolved": "0.95 eV"}}}, "warnings": ["Nothing tests how far the two crystals would react in time, or whether this interface could be grown. Other faces, endings or oxygen contents can give very different values."], "caution": "Some of these results are doubtful; see the notes after them.", "substrate": {"formula": "MgGeAs2", "space_group": "I-42d", "lattice_lengths_A": [5.944, 5.944, 11.071], "face": "(100)", "cells_in_the_ending": 1, "outer_planes_before_relaxing": "MgGe, As₄ at 1.5 Å, Mg₂Ge₂ at 3.0 Å (the cut goes through a plane of Mg₂Ge₂, and leaves it partly filled, with MgGe)", "on_the_relaxed_bare_face": "each element's outermost atom lies at a depth of 0.0 Å for Ge, 1.2 Å for Mg and 1.4 Å for As", "hse06_gap_eV": 1.51, "r2scan_rvv10_gap_without_spin_orbit_coupling_eV": 1.25, "spin_orbit_coupling_included": true, "bare_ionisation_energy_eV": 4.68, "bare_electron_affinity_eV": 3.17}, "film": {"formula": "AgInSe2", "space_group": "I-42d", "lattice_lengths_A": [6.128, 6.128, 11.779], "face": "(103)", "cells_in_the_ending": 1, "outer_planes_before_relaxing": "Se, In at 0.4 Å, Se at 0.8 Å, In at 1.3 Å", "on_the_relaxed_bare_face": "each element's outermost atom lies at a depth of 0.0 Å for Se, 1.3 Å for In and 2.3 Å for Ag", "note": "The lattice lengths are the unstrained crystal's, and the bare levels the strained film's.", "hse06_gap_eV": 0.88, "r2scan_rvv10_gap_without_spin_orbit_coupling_eV": 0.36, "spin_orbit_coupling_included": true, "bare_ionisation_energy_eV": 6.35, "bare_electron_affinity_eV": 5.47}, "fit": "2 cells of AgInSe₂(103) on 2 of MgGeAs₂(100), with [010] along [010], in 131.6 Å² and 240 atoms; the film is strained by +1.4% and −3.0% in the plane and +1.3% along its normal", "values": {"valence_offset_eV": -0.26, "conduction_offset_eV": -0.89, "work_of_separation_J_per_m2": 1.0, "shortest_distance_across_A": 2.41, "interface_dipole_eV": 1.41, "alignment": "staggered (type II), with the lower conduction edge in AgInSe₂ and the higher valence edge in MgGeAs₂"}, "standard_errors": {}, "definitions": {"valence_offset_eV": "The film's valence edge less the substrate's.", "conduction_offset_eV": "The film's conduction edge less the substrate's.", "work_of_separation_J_per_m2": "The energy to part the interface into two relaxed slabs, with the film still strained.", "shortest_distance_across_A": "The shortest distance between an atom of the substrate and one of the film.", "interface_dipole_eV": "How far joining raises the film's levels against the substrate's, from where a common vacuum level puts them."}, "search": ["the learned potential PET-MAD, with D3's dispersion, relaxed 128 placings of 4 pairs of endings, and has a work of separation of 1.05 J/m² for this one", "MgGeAs₂ ends, before relaxing and in one cell of its face, in MgGe, As₄ at 1.5 Å, Mg₂Ge₂ at 3.0 Å (the cut goes through a plane of Mg₂Ge₂, and leaves it partly filled, with MgGe)", "AgInSe₂ ends, before relaxing and in one cell of its face, in Se, In at 0.4 Å, Se at 0.8 Å, In at 1.3 Å"], "other_endings": ["in the same DFT with MgGeAs₂ ending in As₂, Mg₂Ge₂ at 1.5 Å, As₄ at 3.0 Å (the cut goes through a plane of As₄, and leaves it partly filled, with As₂) and AgInSe₂ ending in Ag, Se at 0.4 Å, Ag at 0.8 Å, Se at 1.2 Å, which ranks 0.04 J/m² behind: valence offset −0.54 eV, conduction offset −1.17 eV, dipole +0.21 eV and work of separation 0.87 J/m², with a bare ionisation energy of 5.25 eV for MgGeAs₂, a bare ionisation energy of 6.00 eV for AgInSe₂ and Se–As nearest across (its joined cell's furthest atom, of Ag, moved 1.40 Å; less sure, for charge in r²SCAN's own bands, a rearranged joined cell, a rearranged bare slab and the start of a reaction or of mixing)", "in the same DFT with MgGeAs₂ ending in As₂, Mg₂Ge₂ at 1.5 Å, As₄ at 3.0 Å (the cut goes through a plane of As₄, and leaves it partly filled, with As₂), which ranks 0.05 J/m² behind: valence offset −0.20 eV, conduction offset −0.83 eV, dipole +0.91 eV and work of separation 0.87 J/m², with a bare ionisation energy of 5.25 eV for MgGeAs₂ and Se–As nearest across (its joined cell's furthest atom, of In, moved 1.58 Å; less sure, for a rearranged joined cell)"], "bonding": "shortest distance across 2.41 Å (Se–As, the film's atom first); contacts within 1.17 times their covalent radii and 0.7 Å of both atoms' shortest: Se–As 1.5 per nm² at 2.41–2.45 Å, Se–Ge 1.5 per nm² at 2.48–2.53 Å, Se–Mg 3.0 per nm² at 2.56–2.76 Å, In–As 3.8 per nm² at 2.56–2.93 Å, In–Ge 1.5 per nm² at 2.63–2.88 Å", "structure": {"cell_A": [[5.944, 0.0, 0.0], [0.0, 22.141, 0.0], [0.0, 0.0, 60.48]], "symbols": "Mg Ge As As As As Mg Mg Ge Ge As As As As Mg Mg Ge Ge As As As As Mg Mg Ge Ge As As As As Mg Mg Ge Ge As As As As Mg Mg Ge Ge As As As As Mg Mg Ge Ge As As As As Mg Mg Ge Ge As As As As Mg Ge Mg Ge As As As As Mg Mg Ge Ge As As As As Mg Mg Ge Ge As As As As Mg Mg Ge Ge As As As As Mg Mg Ge Ge As As As As Mg Mg Ge Ge As As As As Mg Mg Ge Ge As As As As Mg Mg Ge Ge As As As As Mg Ge Ag Se Ag Se In Se In Se Ag Se Ag Se In Se In Se Ag Se Ag Se In Se In Se Ag Se Ag Se In Se In Se Ag Se Ag Se In Se In Se Ag Se Ag Se In Se In Se Ag Se Ag Se In Se In Se Ag Se Ag Se In Se In Se Ag Se Ag Se In Se In Se Ag Se Ag Se In Se In Se Ag Se Ag Se In Se In Se Ag Se Ag Se In Se In Se Ag Se Ag Se In Se In Se Ag Se Ag Se In Se In Se", "substrate_atoms": 128, "positions_from_the_learned_potential_A": [[0.3, 21.92, 8.57], [5.2, 6.56, 6.78], [5.16, 4.82, 8.38], [2.0, 1.57, 8.31], [0.97, 6.61, 8.55], [4.22, 9.34, 8.56], [3.05, 5.48, 9.88], [0.19, 2.73, 9.85], [2.98, 0.03, 9.89], [5.84, 8.23, 10.07], [1.45, 9.69, 11.27], [4.52, 6.86, 11.54], [4.36, 1.4, 11.41], [1.51, 4.16, 11.58], [5.94, 0.0, 12.94], [2.97, 8.3, 12.94], [5.94, 5.54, 12.94], [2.97, 2.77, 12.94], [4.46, 4.15, 14.28], [1.63, 1.38, 14.43], [1.34, 6.92, 14.43], [4.46, 9.69, 14.57], [2.97, 5.54, 15.91], [5.94, 2.77, 15.91], [2.97, 0.0, 15.91], [5.94, 8.3, 15.91], [1.49, 9.69, 17.25], [4.61, 6.92, 17.4], [4.31, 1.38, 17.4], [1.49, 4.15, 17.55], [5.94, 0.0, 18.89], [2.97, 8.3, 18.89], [5.94, 5.54, 18.89], [2.97, 2.77, 18.89], [4.46, 4.15, 20.22], [1.63, 1.38, 20.37], [1.34, 6.92, 20.37], [4.46, 9.69, 20.52], [2.97, 5.54, 21.86], [5.94, 2.77, 21.86], [2.97, 0.0, 21.86], [5.94, 8.3, 21.86], [1.49, 9.69, 23.2], [4.61, 6.92, 23.34], [4.31, 1.38, 23.34], [1.49, 4.15, 23.49], [5.94, 0.0, 24.83], [2.97, 8.3, 24.83], [5.94, 5.54, 24.83], [2.97, 2.77, 24.83], [4.47, 4.16, 26.19], [1.68, 1.34, 26.31], [1.26, 6.95, 26.4], [4.32, 9.78, 26.33], [3.01, 5.57, 27.84], [0.1, 2.79, 27.79], [3.07, 22.04, 27.72], [5.79, 8.52, 27.71], [1.02, 10.14, 29.05], [4.17, 7.48, 29.24], [4.49, 1.17, 29.18], [1.76, 3.97, 29.43], [1.94, 8.32, 30.57], [2.76, 2.08, 30.57], [0.3, 10.85, 8.57], [5.2, 17.63, 6.78], [5.16, 15.89, 8.38], [2.0, 12.65, 8.31], [0.97, 17.68, 8.55], [4.22, 20.41, 8.56], [3.05, 16.55, 9.88], [0.19, 13.8, 9.85], [2.98, 11.1, 9.89], [5.84, 19.3, 10.07], [1.45, 20.76, 11.27], [4.52, 17.93, 11.54], [4.36, 12.47, 11.41], [1.51, 15.23, 11.58], [5.94, 11.07, 12.94], [2.97, 19.37, 12.94], [5.94, 16.61, 12.94], [2.97, 13.84, 12.94], [4.46, 15.22, 14.28], [1.63, 12.45, 14.43], [1.34, 17.99, 14.43], [4.46, 20.76, 14.57], [2.97, 16.61, 15.91], [5.94, 13.84, 15.91], [2.97, 11.07, 15.91], [5.94, 19.37, 15.91], [1.49, 20.76, 17.25], [4.61, 17.99, 17.4], [4.31, 12.45, 17.4], [1.49, 15.22, 17.55], [5.94, 11.07, 18.89], [2.97, 19.37, 18.89], [5.94, 16.61, 18.89], [2.97, 13.84, 18.89], [4.46, 15.22, 20.22], [1.63, 12.45, 20.37], [1.34, 17.99, 20.37], [4.46, 20.76, 20.52], [2.97, 16.61, 21.86], [5.94, 13.84, 21.86], [2.97, 11.07, 21.86], [5.94, 19.37, 21.86], [1.49, 20.76, 23.2], [4.61, 17.99, 23.34], [4.31, 12.45, 23.34], [1.49, 15.22, 23.49], [5.94, 11.07, 24.83], [2.97, 19.37, 24.83], [5.94, 16.61, 24.83], [2.97, 13.84, 24.83], [4.5, 15.17, 26.26], [1.6, 12.53, 26.34], [1.41, 17.94, 26.32], [4.51, 20.71, 26.35], [2.84, 16.45, 27.89], [0.21, 13.91, 28.07], [2.89, 11.06, 27.77], [0.09, 19.45, 27.69], [1.52, 20.81, 29.18], [4.62, 18.11, 29.09], [4.31, 12.32, 29.35], [0.24, 16.44, 29.8], [3.13, 19.44, 30.73], [2.71, 14.17, 29.59], [0.25, 2.01, 52.84], [4.46, 3.53, 53.7], [5.74, 5.47, 52.48], [1.7, 18.88, 53.13], [2.87, 20.54, 51.73], [1.97, 0.82, 51.51], [3.42, 3.08, 51.43], [1.89, 5.17, 50.9], [3.74, 7.22, 50.77], [4.84, 20.28, 50.1], [0.16, 0.39, 49.55], [4.79, 2.63, 49.25], [0.43, 4.65, 48.83], [4.83, 6.72, 48.41], [3.33, 19.89, 48.0], [1.84, 21.98, 47.54], [3.32, 1.98, 47.17], [1.83, 4.11, 46.73], [3.33, 6.23, 46.29], [4.81, 19.44, 45.92], [0.35, 21.52, 45.46], [4.83, 1.49, 45.06], [0.35, 3.59, 44.65], [4.82, 5.67, 44.19], [3.32, 18.89, 43.82], [1.83, 21.01, 43.38], [3.33, 1.0, 42.94], [1.84, 3.13, 42.57], [3.33, 5.22, 42.11], [1.85, 7.32, 41.71], [0.35, 20.5, 41.3], [4.82, 0.44, 40.84], [0.35, 2.58, 40.47], [4.8, 4.71, 40.03], [0.36, 6.83, 39.6], [1.84, 20.04, 39.22], [3.33, 22.12, 38.76], [1.85, 2.09, 38.36], [3.33, 4.2, 37.95], [1.84, 6.28, 37.49], [0.35, 19.49, 37.12], [4.8, 21.62, 36.68], [0.51, 1.6, 36.18], [4.79, 3.67, 35.89], [0.35, 5.76, 35.47], [1.9, 18.99, 35.05], [3.32, 21.16, 34.59], [1.42, 0.62, 33.92], [2.79, 2.74, 34.38], [1.85, 5.1, 33.46], [3.52, 7.02, 33.01], [4.67, 20.72, 32.35], [0.4, 0.52, 31.2], [4.57, 2.68, 32.22], [0.28, 4.55, 31.42], [5.52, 7.05, 31.19], [3.22, 13.08, 52.84], [1.48, 14.6, 53.7], [2.77, 16.54, 52.48], [4.68, 7.8, 53.13], [5.84, 9.47, 51.73], [4.95, 11.89, 51.51], [0.45, 14.15, 51.43], [4.86, 16.24, 50.9], [0.77, 18.29, 50.77], [1.87, 9.21, 50.1], [3.13, 11.47, 49.55], [1.82, 13.7, 49.25], [3.4, 15.72, 48.83], [1.85, 17.79, 48.41], [0.35, 8.82, 48.0], [4.82, 10.91, 47.54], [0.35, 13.05, 47.17], [4.8, 15.18, 46.73], [0.36, 17.3, 46.29], [1.84, 8.37, 45.92], [3.33, 10.45, 45.46], [1.85, 12.56, 45.06], [3.33, 14.66, 44.65], [1.84, 16.74, 44.19], [0.35, 7.82, 43.82], [4.8, 9.94, 43.38], [0.36, 12.07, 42.94], [4.81, 14.2, 42.57], [0.35, 16.29, 42.11], [4.83, 18.39, 41.71], [3.33, 9.43, 41.3], [1.84, 11.51, 40.84], [3.32, 13.65, 40.47], [1.83, 15.78, 40.03], [3.33, 17.9, 39.6], [4.81, 8.97, 39.22], [0.35, 11.05, 38.76], [4.83, 13.16, 38.36], [0.35, 15.27, 37.95], [4.82, 17.35, 37.49], [3.32, 8.42, 37.12], [1.83, 10.55, 36.68], [3.54, 12.5, 36.15], [1.94, 14.67, 35.97], [3.24, 16.84, 35.5], [4.9, 7.91, 35.08], [0.4, 10.01, 34.56], [4.94, 12.14, 33.96], [0.7, 14.25, 33.73], [4.94, 16.31, 33.63], [0.07, 18.7, 33.19], [2.35, 9.47, 32.83], [3.41, 11.69, 31.85], [1.31, 13.23, 31.41], [4.0, 15.68, 31.32], [1.75, 17.36, 31.5]], "relaxed_positions_A": [[0.3, 21.92, 8.57], [5.2, 6.56, 6.78], [5.16, 4.82, 8.38], [2.0, 1.57, 8.31], [0.97, 6.61, 8.55], [4.22, 9.34, 8.56], [3.05, 5.48, 9.88], [0.19, 2.73, 9.85], [2.98, 0.03, 9.89], [5.84, 8.23, 10.07], [1.45, 9.69, 11.27], [4.52, 6.86, 11.54], [4.36, 1.4, 11.41], [1.51, 4.16, 11.58], [5.94, 0.0, 12.94], [2.97, 8.3, 12.94], [5.94, 5.54, 12.94], [2.97, 2.77, 12.94], [4.46, 4.15, 14.28], [1.63, 1.38, 14.43], [1.34, 6.92, 14.43], [4.46, 9.69, 14.57], [2.97, 5.54, 15.91], [5.94, 2.77, 15.91], [2.97, 0.0, 15.91], [5.94, 8.3, 15.91], [1.49, 9.69, 17.25], [4.61, 6.92, 17.4], [4.31, 1.38, 17.4], [1.49, 4.15, 17.55], [5.94, 0.0, 18.89], [2.97, 8.3, 18.89], [5.94, 5.54, 18.89], [2.97, 2.77, 18.89], [4.46, 4.15, 20.22], [1.63, 1.38, 20.37], [1.34, 6.92, 20.37], [4.46, 9.69, 20.52], [2.97, 5.54, 21.86], [5.94, 2.77, 21.86], [2.97, 0.0, 21.86], [5.94, 8.3, 21.86], [1.49, 9.69, 23.2], [4.61, 6.92, 23.34], [4.31, 1.38, 23.34], [1.49, 4.15, 23.49], [5.94, 0.0, 24.83], [2.97, 8.3, 24.83], [5.94, 5.54, 24.83], [2.97, 2.77, 24.83], [4.47, 4.16, 26.19], [1.68, 1.34, 26.31], [1.27, 6.95, 26.4], [4.32, 9.77, 26.31], [3.02, 5.59, 27.84], [0.11, 2.8, 27.79], [3.06, 22.04, 27.73], [5.8, 8.52, 27.7], [1.01, 10.16, 29.03], [4.16, 7.53, 29.23], [4.49, 1.19, 29.16], [1.77, 3.98, 29.44], [1.91, 8.34, 30.56], [2.76, 2.08, 30.57], [0.3, 10.85, 8.57], [5.2, 17.63, 6.78], [5.16, 15.89, 8.38], [2.0, 12.65, 8.31], [0.97, 17.68, 8.55], [4.22, 20.41, 8.56], [3.05, 16.55, 9.88], [0.19, 13.8, 9.85], [2.98, 11.1, 9.89], [5.84, 19.3, 10.07], [1.45, 20.76, 11.27], [4.52, 17.93, 11.54], [4.36, 12.47, 11.41], [1.51, 15.23, 11.58], [5.94, 11.07, 12.94], [2.97, 19.37, 12.94], [5.94, 16.61, 12.94], [2.97, 13.84, 12.94], [4.46, 15.22, 14.28], [1.63, 12.45, 14.43], [1.34, 17.99, 14.43], [4.46, 20.76, 14.57], [2.97, 16.61, 15.91], [5.94, 13.84, 15.91], [2.97, 11.07, 15.91], [5.94, 19.37, 15.91], [1.49, 20.76, 17.25], [4.61, 17.99, 17.4], [4.31, 12.45, 17.4], [1.49, 15.22, 17.55], [5.94, 11.07, 18.89], [2.97, 19.37, 18.89], [5.94, 16.61, 18.89], [2.97, 13.84, 18.89], [4.46, 15.22, 20.22], [1.63, 12.45, 20.37], [1.34, 17.99, 20.37], [4.46, 20.76, 20.52], [2.97, 16.61, 21.86], [5.94, 13.84, 21.86], [2.97, 11.07, 21.86], [5.94, 19.37, 21.86], [1.49, 20.76, 23.2], [4.61, 17.99, 23.34], [4.31, 12.45, 23.34], [1.49, 15.22, 23.49], [5.94, 11.07, 24.83], [2.97, 19.37, 24.83], [5.94, 16.61, 24.83], [2.97, 13.84, 24.83], [4.49, 15.18, 26.26], [1.61, 12.51, 26.33], [1.4, 17.95, 26.32], [4.5, 20.72, 26.34], [2.84, 16.48, 27.91], [0.2, 13.89, 28.04], [2.9, 11.04, 27.78], [0.06, 19.45, 27.69], [1.52, 20.8, 29.18], [4.62, 18.13, 29.12], [4.31, 12.33, 29.36], [0.28, 16.48, 29.78], [3.12, 19.45, 30.75], [2.69, 14.15, 29.62], [0.24, 2.0, 52.85], [4.45, 3.53, 53.7], [5.74, 5.47, 52.48], [1.7, 18.87, 53.14], [2.87, 20.53, 51.74], [1.97, 0.82, 51.51], [3.41, 3.07, 51.43], [1.89, 5.16, 50.91], [3.74, 7.21, 50.77], [4.84, 20.27, 50.11], [0.16, 0.39, 49.55], [4.78, 2.62, 49.25], [0.42, 4.64, 48.84], [4.82, 6.71, 48.41], [3.32, 19.89, 48.0], [1.84, 21.97, 47.54], [3.32, 1.97, 47.17], [1.83, 4.1, 46.73], [3.33, 6.22, 46.3], [4.81, 19.43, 45.92], [0.35, 21.51, 45.46], [4.82, 1.48, 45.07], [0.35, 3.58, 44.66], [4.81, 5.67, 44.2], [3.32, 18.88, 43.82], [1.83, 21.01, 43.38], [3.33, 0.99, 42.95], [1.84, 3.13, 42.57], [3.32, 5.21, 42.11], [1.85, 7.32, 41.72], [0.35, 20.49, 41.31], [4.81, 0.43, 40.85], [0.35, 2.58, 40.47], [4.8, 4.7, 40.03], [0.36, 6.83, 39.6], [1.84, 20.04, 39.22], [3.32, 22.12, 38.77], [1.85, 2.09, 38.37], [3.32, 4.19, 37.96], [1.84, 6.27, 37.5], [0.35, 19.49, 37.12], [4.8, 21.61, 36.69], [0.51, 1.61, 36.17], [4.78, 3.67, 35.9], [0.35, 5.75, 35.46], [1.89, 18.99, 35.05], [3.32, 21.16, 34.59], [1.4, 0.6, 33.93], [2.79, 2.71, 34.37], [1.85, 5.07, 33.46], [3.51, 7.0, 33.07], [4.67, 20.73, 32.36], [0.4, 0.52, 31.14], [4.57, 2.66, 32.23], [0.24, 4.56, 31.41], [5.48, 7.07, 31.2], [3.21, 13.07, 52.85], [1.48, 14.6, 53.7], [2.76, 16.54, 52.48], [4.67, 7.8, 53.14], [5.84, 9.46, 51.74], [4.94, 11.89, 51.51], [0.44, 14.14, 51.43], [4.86, 16.23, 50.91], [0.77, 18.28, 50.77], [1.86, 9.2, 50.11], [3.13, 11.46, 49.55], [1.81, 13.69, 49.25], [3.4, 15.71, 48.84], [1.85, 17.78, 48.41], [0.35, 8.82, 48.0], [4.81, 10.9, 47.54], [0.35, 13.04, 47.17], [4.8, 15.17, 46.73], [0.36, 17.29, 46.3], [1.84, 8.36, 45.92], [3.32, 10.44, 45.46], [1.85, 12.55, 45.07], [3.32, 14.65, 44.66], [1.84, 16.74, 44.2], [0.35, 7.81, 43.82], [4.8, 9.94, 43.38], [0.36, 12.06, 42.95], [4.81, 14.2, 42.57], [0.35, 16.28, 42.11], [4.82, 18.39, 41.72], [3.32, 9.42, 41.31], [1.84, 11.51, 40.85], [3.32, 13.65, 40.47], [1.83, 15.78, 40.03], [3.33, 17.9, 39.6], [4.81, 8.96, 39.22], [0.35, 11.05, 38.77], [4.82, 13.16, 38.37], [0.35, 15.26, 37.96], [4.81, 17.34, 37.5], [3.32, 8.42, 37.12], [1.83, 10.54, 36.69], [3.54, 12.49, 36.14], [1.95, 14.67, 35.99], [3.24, 16.84, 35.48], [4.93, 7.91, 35.11], [0.41, 10.01, 34.55], [4.95, 12.13, 33.97], [0.74, 14.26, 33.73], [4.93, 16.27, 33.62], [0.03, 18.67, 33.19], [2.35, 9.44, 32.83], [3.43, 11.66, 31.84], [1.31, 13.17, 31.44], [4.04, 15.7, 31.26], [1.76, 17.37, 31.53]], "largest_force_eV_per_A": 0.048}, "notes_on_the_results": {"known_limit": "Our DFT code often warns that a k-mesh, which is shifted off Γ, lacks the crystal's symmetry. For 107 bulk crystals with that warning, the HSE06 gaps were within 0.1 eV of VASP's. Its effect on the slabs is untested. ", "warnings": ["MgGeAs₂'s bare levels, and so the dipole, are those of its partly filled plane, and may be far from a real surface's. So may the line-up, where the crystals hardly bond.", "The joined cell has rearranged, moving an atom of As in MgGeAs₂ by 1.8 Å, and another search could end elsewhere.", "The crystals have begun to react or mix, and the values include that. These atoms have lost at least half of their shortest bonds to their own crystal, and are bonded to the other: 1 Ge of MgGeAs₂ (from As to Se).", "Alone, the slab of MgGeAs₂ has rearranged, moving an atom of Ge by 1.5 Å. Its bare levels are that slab's, and the work is measured against it."]}, "run_times": ["structure search with the learned potential PET-MAD and D3 (240 atoms): 1,124 s on 16 vCPUs (AMD EPYC).", "r²SCAN+rVV10 potentials and edges of a bulk crystal in our DFT code, 2 runs (8 atoms): 6 to 7 s each on 16 vCPUs (AMD EPYC).", "HSE06 band edges of a bulk crystal in our DFT code, 2 runs (8 atoms): 14 to 21 s each on 16 vCPUs (AMD EPYC).", "r²SCAN+rVV10 relaxation of a slab in our DFT code, 3 runs (240 atoms): 698 to 1,114 s each on 60 vCPUs (Intel Xeon).", "r²SCAN+rVV10 single point of a slab in our DFT code, 3 runs (240 atoms): 420 to 504 s each on 60 vCPUs (AMD EPYC, Intel Xeon).", "r²SCAN+rVV10 relaxation of a slab in our DFT code, 4 runs (112 to 128 atoms): 332 to 836 s each on 16 vCPUs (AMD EPYC, Intel Xeon).", "r²SCAN+rVV10 single point of a slab in our DFT code, 4 runs (112 to 128 atoms): 172 to 227 s each on 16 vCPUs (AMD EPYC)."]}